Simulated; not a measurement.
{"formula": "Fr2KGa3F12", "space_group": "R-3m", "property": "phonon spectrum", "method": {"name": "harmonic phonons by finite displacements in r²SCAN", "program": "Our DFT code for the forces and phonopy 4.13 for the interpolation, with our own scripts for the force constants and sums", "known_error": "In our tests of r²SCAN, 11 of 136 crystals with a measured structure had an imaginary mode, and in 7 crystals whose lowest mode was at 20i to 73i cm⁻¹, VASP's lay within 9 cm⁻¹ of it."}, "notes": ["The force constants are from frozen waves at 4 distinct wavevectors, on a superlattice that is at least 14 Å across.", "The LO–TO splitting is from Born charges and ε∞ found by perturbation theory in our DFT code with r²SCAN.", "The optical frequencies at Γ are without the shift of the longitudinal modes.", "The zone's boundary is listed only where a wave doubles the cell.", "The dispersion's lines are in the reciprocal axes of the conventional cell, and run from Γ up to the wave that doubles the primitive cell. A point with * is interpolated, which is least sure for the lowest branches, and can make a real mode imaginary. At ζ = 0 the longitudinal modes have their shift for that direction.", "A negative frequency is an imaginary one.", "Wavevectors q are in the reciprocal axes of the conventional cell.", "The vibrations are calculated without spin–orbit coupling, which can shift them with such heavy atoms.", "The remaining notes are on the crystal's structure and ground state.", "Nearly all the compounds of Fr from which the hull is built are copies of like elements' compounds, so a missing competing phase is likelier than usual.", "The gap of a halide in r²SCAN is typically 25 to 35% too narrow, by our tests."], "caution": "Some of these results are doubtful; see the notes after them.", "values": {"has_imaginary_modes": true, "most_imaginary_frequency_cm-1": -37, "most_imaginary_at": "q = (0, 0, 3/2)", "highest_frequency_cm-1": 636, "optical_frequencies_at_gamma_cm-1": [14, 14, 43, 43, 51, 51, 56, 63, 88, 105, 105, 105, 111, 138, 138, 168, 168, 170, 190, 190, 191, 193, 193, 199, 209, 209, 233, 233, 249, 249, 277, 290, 290, 304, 311, 312, 338, 358, 358, 392, 417, 417, 490, 490, 522, 524, 578, 579, 579, 595, 595], "highest_longitudinal_frequency_at_gamma_cm-1": 636, "frequencies_at_zone_boundary_cm-1": {"q = (0, 0, 3/2)": [-37, -37, 33, 36, 36, 46, 46, 47, 47, 47, 77, 79, 84, 130, 130, 135, 135, 148, 148, 160, 174, 188, 188, 189, 190, 193, 193, 220, 220, 231, 231, 245, 245, 283, 291, 291, 295, 317, 322, 345, 357, 357, 392, 423, 423, 490, 490, 524, 531, 575, 575, 595, 595, 627], "q = (0, 1/2, 1)": [-28, 30, 34, 36, 37, 43, 49, 51, 60, 71, 78, 92, 98, 99, 118, 123, 140, 143, 159, 168, 170, 178, 180, 194, 195, 207, 207, 209, 222, 251, 262, 269, 270, 278, 287, 289, 295, 309, 312, 318, 320, 373, 418, 442, 446, 446, 456, 508, 568, 575, 585, 592, 606, 606], "q = (1/2, 0, 1/2)": [15, 27, 32, 32, 43, 44, 50, 53, 60, 75, 91, 91, 92, 98, 111, 121, 125, 147, 147, 175, 176, 186, 188, 190, 193, 197, 203, 209, 228, 254, 264, 267, 269, 277, 288, 292, 308, 309, 311, 312, 317, 378, 414, 446, 449, 451, 455, 508, 568, 579, 583, 585, 604, 605]}, "dispersion_cm-1": {"(ζ, 0, 0)": {"ζ = 0": [0, 0, 0, 14, 14, 43, 51, 51, 54, 56, 63, 88, 105, 105, 106, 111, 138, 138, 168, 170, 172, 190, 191, 193, 193, 199, 202, 209, 209, 233, 248, 249, 277, 287, 290, 290, 304, 311, 312, 338, 358, 385, 392, 417, 417, 490, 522, 524, 538, 578, 579, 580, 595, 595], "ζ = 3/4*": [-15, -13, 34, 35, 37, 46, 49, 50, 62, 62, 78, 82, 88, 105, 122, 128, 129, 150, 154, 163, 177, 179, 185, 189, 200, 204, 205, 210, 225, 236, 249, 254, 258, 279, 287, 292, 292, 312, 320, 334, 341, 367, 406, 423, 432, 467, 483, 514, 554, 576, 577, 598, 601, 613], "ζ = 1*": [-34, -34, 37, 37, 41, 42, 42, 49, 49, 49, 58, 85, 95, 120, 120, 137, 137, 152, 156, 156, 173, 189, 189, 190, 193, 193, 194, 217, 217, 231, 231, 246, 246, 282, 291, 291, 298, 316, 322, 344, 357, 357, 392, 421, 421, 490, 490, 524, 529, 576, 576, 595, 595, 630], "ζ = 3/2": [-28, 30, 34, 36, 37, 43, 49, 51, 60, 71, 78, 92, 98, 99, 118, 123, 140, 143, 159, 168, 170, 178, 180, 194, 195, 207, 207, 209, 222, 251, 262, 269, 270, 278, 287, 289, 295, 309, 312, 318, 320, 373, 418, 442, 446, 446, 456, 508, 568, 575, 585, 592, 606, 606]}, "(ζ, ζ, 0)": {"ζ = 0": [0, 0, 0, 14, 14, 43, 51, 51, 54, 56, 63, 88, 105, 105, 106, 111, 138, 138, 168, 170, 172, 190, 191, 193, 193, 199, 202, 209, 209, 233, 248, 249, 277, 287, 290, 290, 304, 311, 312, 338, 358, 385, 392, 417, 417, 490, 522, 524, 538, 578, 579, 580, 595, 595], "ζ = 1/3*": [-20, 31, 35, 35, 35, 46, 53, 62, 68, 76, 77, 79, 96, 97, 115, 125, 132, 144, 166, 172, 177, 181, 186, 190, 192, 194, 203, 203, 234, 258, 266, 267, 271, 271, 284, 294, 294, 311, 312, 315, 320, 372, 430, 431, 440, 457, 477, 479, 575, 583, 585, 587, 592, 611], "ζ = 1/2": [-28, 30, 34, 36, 37, 43, 49, 51, 60, 71, 78, 92, 98, 99, 118, 123, 140, 143, 159, 168, 170, 178, 180, 194, 195, 207, 207, 209, 222, 251, 262, 269, 270, 278, 287, 289, 295, 309, 312, 318, 320, 373, 418, 442, 446, 446, 456, 508, 568, 575, 585, 592, 606, 606]}, "(0, 0, ζ)": {"ζ = 0": [0, 0, 0, 14, 14, 43, 43, 51, 51, 56, 68, 88, 105, 105, 111, 132, 138, 138, 168, 168, 170, 190, 190, 191, 193, 193, 202, 209, 209, 233, 233, 249, 249, 281, 290, 290, 304, 311, 321, 342, 358, 358, 392, 417, 417, 490, 490, 522, 524, 579, 579, 595, 595, 636], "ζ = 3/4*": [-30, -30, 35, 35, 40, 42, 42, 46, 50, 50, 58, 86, 102, 114, 114, 137, 137, 145, 161, 161, 172, 189, 189, 190, 193, 193, 197, 214, 214, 232, 232, 247, 247, 282, 291, 291, 300, 314, 322, 344, 357, 357, 392, 420, 420, 490, 490, 524, 526, 577, 577, 595, 595, 632], "ζ = 3/2": [-37, -37, 33, 36, 36, 46, 46, 47, 47, 47, 77, 79, 84, 130, 130, 135, 135, 148, 148, 160, 174, 188, 188, 189, 190, 193, 193, 220, 220, 231, 231, 245, 245, 283, 291, 291, 295, 317, 322, 345, 357, 357, 392, 423, 423, 490, 490, 524, 531, 575, 575, 595, 595, 627]}}, "density_of_states": {"bin_width_cm-1": 40, "percent_of_modes": [7, 12, 7, 7, 12, 8, 8, 10, 3, 2, 4, 4, 3, 1, 8, 3], "percent_imaginary": 2.0}, "mean_frequency_cm-1": null, "zero_point_energy_meV_per_atom": null, "vibrational_entropy_J_per_K_mol_atoms": null, "isochoric_heat_capacity_J_per_K_mol_atoms": null}, "structure": {"cell": {"a": 7.4, "c": 18.91}, "sites": [["Fr", "6c", 0, 0, 0.3848], ["K", "3a", 0, 0, 0], ["Ga", "9d", 0.5, 0, 0.5], ["F", "18h", 0.1262, 0.8738, 0.1596], ["F", "18h", 0.156, 0.844, 0.737]], "relaxed_in": "r²SCAN", "starting_structure": "a guess, made by putting other elements into another crystal's structure, with its cell estimated from like compounds, by learned potentials and a fit to DFT's volumes"}, "ground_state": {"method": "r²SCAN", "program": "our DFT code", "energy_above_hull_meV_per_atom": 0, "magnetic_order": "none"}, "notes_on_the_results": {"notes": ["There are imaginary modes at 2 of the 4 wavevectors that were calculated. The lowest calculated mode is 37i cm⁻¹ at q = (0, 0, 3/2). It has 63% of its kinetic energy on F and 33% on Fr. F moves furthest. So the crystal would distort at 0 K, unless zero-point motion prevents it. Heat can make such a structure stable, which harmonic phonons can't show.", "The sums over the modes don't count as values, since they need every mode to be real. With every imaginary mode, which is 2.0% of all, taken as a real one of the same size, the sums over the zone give a mean frequency of 250 cm⁻¹, a zero-point energy of 46.4 meV per atom, and at 298 K an entropy of 30.4 and a heat capacity of 21.4 J/(K·mol of atoms). The lowest gap in the spectrum runs from 385 to 392 cm⁻¹."]}, "run_times": {"this_property": ["Our DFT code, r²SCAN single point (18 atoms, 4×4×4 k-mesh): 23 s on 4 vCPUs (Intel Xeon).", "Our DFT code, r²SCAN single point, 56 runs: from 24 s (18 atoms, 4×4×4 k-mesh) to 2.0 min (36 atoms, 32 k-points) on 16 vCPUs (Intel Xeon), summing to 57 min.", "Our DFT code, r²SCAN DFPT permittivity and Born charges with their ground state (18 atoms, 3×3×3 k-mesh): 49 s on 16 vCPUs (Intel Xeon).", "phonopy, phonon spectrum and thermal properties from given force constants (18 atoms): 14 s on 4 vCPUs (Intel Xeon).", "phonopy, phonon density of states from given force constants (18 atoms): 7 s on 4 vCPUs (Intel Xeon).", "phonopy, phonon dispersion from given force constants (18 atoms): 3 s on 4 vCPUs (Intel Xeon).", "Together these used 15 vCPU-hours."]}}